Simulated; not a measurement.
{"property": "local vibrational modes of a defect", "host": "α-quartz SiO₂", "formula": "SiO2", "defect": "P on a site of O", "symbol": "P_O", "charge": "-1", "space_group_of_the_host": "P3_221", "series": ["Local modes of an atom on a site of O in α-quartz SiO₂", "Local modes of P_O in α-quartz SiO₂, by charge", "Local modes of P_O(-1) across hosts"], "method": "Every value is calculated by DFT, and not measured, in the plane-wave PAW program VASP 6.6.1, and is in the meta-GGA r²SCAN unless it's under another method's name. The cell has 72 sites, on the lattice of r²SCAN in our DFT code, with one mean-value k-point, a cutoff of 500 eV and the PAW files O_GW_new, P_GW and Si. Its charge has a uniform background, and its forces no correction for that. Each run began with a rough one in PBEsol, from neutral atoms, whose mismatch in charge can set off a BRMIX warning there. The form and spin that it starts from were the lowest at this charge in HSE06, in a search of many sites, shapes and spins in our DFT code, in which this charge is stable for some Fermi levels. That leaves out states whose carrier spreads into the host's bands. Such a search misses a lower form in about 4% of cases. r²SCAN relaxed that start, and moved the light atom (P#1) by ±0.02 Å along three axes. The other force constants began as the perfect supercell's in r²SCAN, with guessed springs for new bonds. Those that a local mode needs were then calculated, by further moves along it, until at least 95% of it lay along calculated moves. That analysis is by our own code. To compare methods, the screened hybrid HSE06 and the GGAs PBEsol and RPBE were each set to relax the defect in that cell, and to move one light atom there along its stiffest axis. All keep that one lattice. Each method's own would change its values. There is no dispersion term, spin–orbit coupling, temperature or zero-point expansion of the lattice.", "lab_check": "For modes of heavier atoms, r²SCAN passed a check against 45 measured lines in semiconductors, with none in an oxide. It found no mode for one. Its harmonic values of the rest were 2.0% off on average and 9% at worst, and its changes between defects in one host were 8% off, with the right sign in 269 of the 270 that were over 3%. HSE06 was about 2% off, and PBEsol and RPBE 3 to 4% too low. Over both H and heavier atoms, 45 isotope shifts were 4.6% off. Most of the measured lines were read in abstracts, reviews and tables, and no mode in a gap of the host's bands was among them.", "known_error": "In 95 defects in oxides, nitrides and other crystals with wide gaps, a cell of about twice this size changed local modes by 0.5% on average and 2.6% at most, but for one that relaxed otherwise. A 2×2×2 k-mesh changed those of about 120 defects by 0.2% on average and 3% at most. Harder PAW files at 950 eV changed 115 defects' modes by 0.5% on average and 7% at most. Moving every atom changed three defects' by at most 0.2%. A mode near a band's edge can count as local in one cell and not in another, and one can be missed if it's weakly localised, above all in a gap, or if it lies mostly on a displaced neighbour. Under 1,000 cm⁻¹ HSE06's values, which come from its forces, are now and then rough. ", "definitions": "A local mode here lies outside the perfect crystal's phonon bands (over 1% above their top, or in a gap and 2.5% clear of them), and has at least 30% of its kinetic energy on the light atoms and their neighbours. The defect's other atoms may have modes of their own, which are given apart, and only where they were calculated and lie over 2% above the bands. The point group is that of the atoms within about 3 Å of the defect, to 0.05 Å. Modes that it makes degenerate are given as one, at their mean, since the cell's shape and its k-points can split them, and can lower the point group too. Wavenumbers are harmonic unless they're called anharmonic, and are for each element's commonest isotope. Whether a mode shows in infrared absorption or Raman scattering isn't calculated. A light atom's force constants and own wavenumbers are with every other atom held, along its three principal axes, and aren't lines of a spectrum. Its quartiles are those of the wavenumbers among which its kinetic energy along that axis is shared once all atoms move. Inside the host's bands these are rough, since they rest mostly on the perfect crystal's force constants, and are no sharp lines. A small v is a vacancy.", "structure_in_r²SCAN": {"shape": "One P lies 0.74 Å from a 2-fold site of O, with 2 Si at 2.09 to 2.10 Å.", "point_group": "C1", "atoms_Å": {"P#1": "0.000 0.000 0.000", "Si#2": "-1.812 0.948 0.420", "Si#3": "0.941 1.161 -1.468", "O#4": "-2.741 -0.232 1.080"}, "largest_force_left_eV/Å": 0.01}, "electrons_in_r²SCAN": {"net_spin_μB": 0, "least_gap_within_one_spin_at_the_k_point_eV": 3.68, "energies_of_other_net_spins_above_it_unrelaxed_eV": {"2 μB": 4.15}}, "top_of_the_host's_phonon_bands_in_r²SCAN": "1226 cm⁻¹, from the force constants of a perfect cell of 144 sites. Those lack the long-range field of the longest longitudinal optical waves, which may lie higher, or in a gap. Without that field a gap among the optical bands can also close, and a mode in it then isn't listed.", "local_modes": "In r²SCAN none was found about P#1, whose motion is shared among the host's own modes, or only weakly localised.", "light_atoms_in_r²SCAN": [{"atom": "P#1", "neighbours_Å": {"Si#2": 2.087, "Si#3": 2.095}, "angle_between_them_°": 106, "principal_axes": [{"axis": "-0.84 -0.01 0.54", "force_constant_eV/Å²": 28.4, "own_wavenumber_cm⁻¹": 499, "quartiles_cm⁻¹": [260, 530, 650]}, {"axis": "0.31 -0.82 0.48", "force_constant_eV/Å²": 18.6, "own_wavenumber_cm⁻¹": 404, "quartiles_cm⁻¹": [250, 380, 450]}, {"axis": "0.44 0.57 0.70", "force_constant_eV/Å²": 3.03, "own_wavenumber_cm⁻¹": 163, "quartiles_cm⁻¹": [70, 130, 180]}]}], "own_wavenumber_of_P#1_along_its_stiffest_axis": {"by_method_cm⁻¹": {"r²SCAN": 499, "HSE06": 495, "PBEsol": 476, "RPBE": 485, "r²SCAN on a shifted 2×2×2 k-mesh": 499}, "methods'_range_as_%_of_their_mean": 4.8}, "bonds_by_method_Å": {"mean from P#1 to Si#2 and Si#3": {"r²SCAN": 2.091, "HSE06": 2.092, "PBEsol": 2.104, "RPBE": 2.1, "r²SCAN on a shifted 2×2×2 k-mesh": 2.092}}, "host_crystal": {"primitive_cell_Å": ["4.9192 0.0000 0.0000", "-2.4596 4.2602 0.0000", "0.0000 0.0000 5.4160"], "supercell_matrices": {"72 sites": [[-1, -2, -1], [1, 2, -1], [2, 0, -1]]}}, "run_times": ["r²SCAN relaxation, force constants and local modes, in VASP, in the small cell (72 atoms): 1,040 s on 16 vCPUs (AMD EPYC).", "HSE06 relaxation and displacements, in VASP, in the small cell (72 atoms): 2,316 s on 16 vCPUs (AMD EPYC).", "PBEsol relaxation and displacements, in VASP, in the small cell (72 atoms): 467 s on 16 vCPUs (AMD EPYC).", "RPBE relaxation and displacements, in VASP, in the small cell (72 atoms): 322 s on 16 vCPUs (AMD EPYC).", "r²SCAN relaxation and displacements, in VASP, in the small cell, on a 2×2×2 k-mesh (72 atoms): 1,013 s on 16 vCPUs (AMD EPYC).", "r²SCAN single point at another spin, in VASP, in the small cell (72 atoms): 132 s on 16 vCPUs (AMD EPYC)."]}